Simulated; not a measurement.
{"subject": "Diffusion of the Al interstitial along the Σ5 (310)[001] symmetric tilt boundary of NiAl (CsCl type)", "series": ["Interstitials diffusing along the Σ5 (310)[001] symmetric tilt boundary of NiAl (CsCl type), in which the moving element changes", "Diffusion of the Al interstitial along grain boundaries of NiAl (CsCl type), in which the boundary changes"], "method": "Plane-wave PAW r²SCAN, at a cutoff of 480 eV, with no spin–orbit coupling, zero-point energy, tunnelling or entropy. The periodic cell has 168 sites and one defect, 8.6 Å from its images. Its size is fixed, as are the atoms at its second boundary, 13.1 Å away. The perfect crystal's cell has 128 sites, and meshes that are about as dense. A learned potential proposed the defect's forms and the hops between them, some of several atoms at once, within about 4.5 Å of the boundary. An optimiser of ours then relaxed on r²SCAN's forces the forms that might be lowest, and the forms and saddles of the lowest routes, aiming at 0.03 eV/Å, on 5 k-points and with a Gaussian smearing of 0.25 eV. Those runs had no spin. Each relaxed hop was traced from end to end, in steps that move no atom by more than about 1 Å, so a short one may have no points but its ends and its top. No frequencies were calculated. Each energy is a single point on 28 k-points, with a search for lower electronic states, extrapolated from a smearing of 0.15 eV. There the program solves a few k-points and interpolates to the rest, and the search's trials take a coarser mesh. The other methods are such single points on r²SCAN's deciding structures, on 28 k-points, scaled to their own volume of NiAl: PBEsol (360 eV, lengths × 0.9993) and RPBE (360 eV, lengths × 1.0186). Lengths, charges and moments are r²SCAN's. A route is a chain of hops that carries the defect on without end, at least partly along the named direction, and its migration barrier is its highest point over that defect's lowest form. Forms with Al on the other element's site, beside an extra atom of that, were sought too, and a barrier counts from one if it's lowest. Hops to them weren't sought systematically, though any that turned up count, and that atom wasn't followed away. The clean boundary has the crystal's composition, and a strongly bound defect may mean that a real one doesn't. Each migration barrier counts from the lowest state in its own cell, so where the boundary binds the mover it can have a higher one than the crystal and still carry more.", "known_errors": "In random cases without a gap, a second search, twice as hard and on another potential, changed the easiest direction's value by 0.03 eV on average (2% of the mean value), and by over 0.1 eV in 4 of 32, and the other direction's by 0.02 eV on average (1% of the mean value), and by over 0.1 eV in 3 of 32. In tests, mostly of metals' grain boundaries, a new search in a cell of about twice the area changed the easiest direction's value by 0.15 eV on average (8% of the mean value), and by over 0.1 eV in 7 of 12, and the other direction's by 0.13 eV on average (6% of the mean value), and by over 0.1 eV in 3 of 11. One ordered boundary or interface at 0 K isn't a real one, which is more disordered and has many routes.", "lab_check": "Too few measurements could be compared to pass or fail our migration barriers in conducting compounds. The mean error of r²SCAN was 1.56 eV for 3 loosely measured activation energies of guests in films of TiN (205% of their size, with all of ours too high). Such measurements disagree widely, and a film may have open gaps between its grains.", "clean_boundary": {"method": "r²SCAN", "crystal": "CsCl type", "sigma": 5, "disorientation_deg": 36.87, "energy_J_m2": 1.22, "excess_volume_A": 0.39, "work_of_separation_J_m2": 3.52, "roomiest_hole_radius_A": 2.18, "roomiest_hole_radius_in_the_bulk_A": 1.6, "repeat_in_coincidence_cells": 1, "found_by": "A search of 664 trials on interatomic potentials, ranked by the learned PET-MAD, varied the grains' slide, the boundary's number of atoms and its repeat, at the crystal's composition. r²SCAN relaxed the lowest candidates, and this is the lowest of those that ended soundly, or the simplest that ties with it."}, "doubts": ["Some of these results are doubtful; see the notes after them."], "in_the_perfect_crystal": [{"defect": "the Al interstitial", "searched": {"PET-MAD": {"starts": 152, "forms": 9, "paths": 242}, "r²SCAN": {"forms": 5, "paths": 5, "further_tops_looked_at": 36}}, "forms": [{"form": "A", "antisites": ["Al on Ni"], "atoms_between_sites": ["Ni", "Ni"], "Al_atom_farthest_off_a_site": {"neighbours_A": {"Ni": [2.25, 2.65, 2.68, 2.83, 2.87, 2.87], "Al": [2.57, 2.57, 2.58, 2.58, 2.66, 2.66, 2.79, 2.79]}, "next_atom_beyond_those_A": 3.77, "Voronoi_volume_A3": 12.4, "from_the_nearest_Al_site_A": 2.39, "Bader_charge_e": 0.84}, "host_atoms_well_off_their_sites": 3, "over_the_lowest_form_eV": {"r²SCAN": 0.0}}, {"form": "B", "atoms_between_sites": ["Al", "Al"], "Al_atom_farthest_off_a_site": {"neighbours_A": {"Ni": [2.16, 2.16, 2.53, 2.53, 2.53, 2.53], "Al": [2.24, 2.44, 2.44]}, "next_atom_beyond_those_A": 2.87, "Voronoi_volume_A3": 10.5, "from_the_nearest_Al_site_A": 1.12}, "host_atoms_well_off_their_sites": 2, "over_the_lowest_form_eV": {"r²SCAN": 0.22}}, {"form": "C", "antisites": ["Al on Ni"], "atoms_between_sites": ["Ni", "Ni"], "Al_atom_farthest_off_a_site": {"neighbours_A": {"Al": [2.56, 2.56, 2.63, 2.63, 2.63, 2.63, 2.7, 2.7], "Ni": [2.67, 2.67, 2.68, 2.94, 2.95, 2.95, 2.96]}, "next_atom_beyond_those_A": 4.06, "Voronoi_volume_A3": 13.0, "from_the_nearest_Al_site_A": 2.32}, "host_atoms_well_off_their_sites": 3, "over_the_lowest_form_eV": {"r²SCAN": 0.35}}, {"form": "D", "antisites": ["Al on Ni"], "atoms_between_sites": ["Ni", "Ni"], "Al_atom_farthest_off_a_site": {"neighbours_A": {"Al": [2.61, 2.61, 2.61, 2.61, 2.61, 2.61, 2.61, 2.61], "Ni": [2.76, 2.77, 2.79, 2.8, 2.84, 2.84]}, "next_atom_beyond_those_A": 4.05, "Voronoi_volume_A3": 12.8, "from_the_nearest_Al_site_A": 2.45, "Bader_charge_e": 0.05}, "host_atoms_well_off_their_sites": 3, "over_the_lowest_form_eV": {"r²SCAN": 0.42}}, {"form": "E", "antisites": ["Al on Ni"], "atoms_between_sites": ["Ni", "Ni"], "Al_atom_farthest_off_a_site": {"neighbours_A": {"Al": [2.6, 2.6, 2.6, 2.6, 2.61, 2.61, 2.61, 2.61], "Ni": [2.65, 2.65, 2.81, 2.81, 2.83, 2.84]}, "next_atom_beyond_those_A": 4.06, "Voronoi_volume_A3": 12.6, "from_the_nearest_Al_site_A": 2.48, "Bader_charge_e": 0.61}, "host_atoms_well_off_their_sites": 3, "over_the_lowest_form_eV": {"r²SCAN": 0.46}}], "main_hops": [{"hop": 1, "between_forms": ["B", "B"], "atoms_that_move_A": [["Al", 1.69], ["Al", 0.98], ["Al", 0.98]], "Al_at_the_top": {"neighbours_A": {"Ni": [2.07, 2.3, 2.37, 2.56], "Al": [2.27, 2.38, 2.58, 2.69]}, "next_atom_beyond_those_A": 2.73, "Voronoi_volume_A3": 10.9}, "top_over_its_two_ends_eV": {"r²SCAN": [0.15, 0.15]}, "top_over_the_lowest_form_eV": {"r²SCAN": 0.37}}], "lowest_route_in_any_direction": {"hops_in_a_repeat": 2, "repeat_A": 5.73, "highest_hop": 1, "migration_barrier_eV": {"r²SCAN": 0.37, "PBEsol": 0.33, "RPBE": 0.29}}}], "at_the_boundary": [{"defect": "the Al interstitial", "searched": {"PET-MAD": {"starts": 246, "forms": 12, "paths": 227}, "r²SCAN": {"forms": 12, "paths": 7, "further_tops_looked_at": 5}}, "forms": [{"form": "A", "atoms_between_sites": ["Al"], "Al_atom_farthest_off_a_site": {"height_A": 0.0, "neighbours_A": {"Ni": [2.27, 2.27, 2.27, 2.27, 2.42, 2.42], "Al": [2.43, 2.43, 2.72]}, "next_atom_beyond_those_A": 3.4, "Voronoi_volume_A3": 10.6, "from_the_nearest_Al_site_A": 2.07}, "host_atoms_well_off_their_sites": 1, "over_the_lowest_form_eV": {"r²SCAN": 0.0}}, {"form": "B", "atoms_between_sites": ["Al", "Ni"], "Al_atom_farthest_off_a_site": {"height_A": 0.69, "neighbours_A": {"Ni": [2.23, 2.51, 2.89, 2.89], "Al": [2.58, 2.58, 2.79, 2.79, 2.9, 2.9]}, "next_atom_beyond_those_A": 3.1, "Voronoi_volume_A3": 14.6, "from_the_nearest_Al_site_A": 2.28}, "host_atoms_well_off_their_sites": 2, "over_the_lowest_form_eV": {"r²SCAN": 0.26}}, {"form": "C", "atoms_between_sites": ["Al", "Ni"], "Al_atom_farthest_off_a_site": {"height_A": 0.27, "neighbours_A": {"Ni": [2.24, 2.29, 2.29, 2.46, 2.48, 2.65], "Al": [2.44, 2.59, 2.72]}, "next_atom_beyond_those_A": 3.03, "Voronoi_volume_A3": 12.3, "from_the_nearest_Al_site_A": 1.97}, "host_atoms_well_off_their_sites": 2, "over_the_lowest_form_eV": {"r²SCAN": 0.33}}, {"form": "D", "atoms_between_sites": ["Al", "Ni", "Ni"], "Al_atom_farthest_off_a_site": {"height_A": 0.0, "neighbours_A": {"Ni": [2.22, 2.38, 2.38, 2.49, 2.76], "Al": [2.55, 2.55, 2.63]}, "next_atom_beyond_those_A": 3.26, "Voronoi_volume_A3": 14.1, "from_the_nearest_Al_site_A": 2.26}, "host_atoms_well_off_their_sites": 3, "over_the_lowest_form_eV": {"r²SCAN": 0.42}}, {"form": "E", "antisites": ["Al on Ni"], "atoms_between_sites": ["Ni"], "Al_atom_farthest_off_a_site": {"height_A": 2.02, "neighbours_A": {"Ni": [2.25, 2.6, 2.73, 2.82, 2.82, 3.08], "Al": [2.55, 2.55, 2.66, 2.66, 2.7, 2.71, 2.78, 2.78]}, "next_atom_beyond_those_A": 3.94, "Voronoi_volume_A3": 12.7, "from_the_nearest_Al_site_A": 2.38}, "host_atoms_well_off_their_sites": 2, "over_the_lowest_form_eV": {"r²SCAN": 0.61}}, {"form": "F", "antisites": ["Al on Ni"], "atoms_between_sites": ["Ni"], "Al_atom_farthest_off_a_site": {"height_A": 0.0, "neighbours_A": {"Ni": [2.3, 2.62, 2.8, 2.8], "Al": [2.64, 2.64, 2.73, 2.73, 2.76, 2.76, 2.88, 2.89]}, "next_atom_beyond_those_A": 3.09, "Voronoi_volume_A3": 14.1, "from_the_nearest_Al_site_A": 2.38}, "host_atoms_well_off_their_sites": 2, "over_the_lowest_form_eV": {"r²SCAN": 0.78}}, {"form": "G", "antisites": ["Ni on Al"], "atoms_between_sites": ["Al", "Al", "Al"], "Al_atom_farthest_off_a_site": {"height_A": 0.2, "neighbours_A": {"Ni": [2.3, 2.32, 2.35, 2.35, 2.38, 2.41], "Al": [2.53, 2.56]}, "next_atom_beyond_those_A": 2.87, "Voronoi_volume_A3": 11.8, "from_the_nearest_Al_site_A": 1.76}, "host_atoms_well_off_their_sites": 4, "over_the_lowest_form_eV": {"r²SCAN": 1.0}}, {"form": "H", "antisites": ["Ni on Al"], "atoms_between_sites": ["Al", "Al", "Al"], "Al_atom_farthest_off_a_site": {"height_A": 0.12, "neighbours_A": {"Ni": [2.26, 2.28, 2.3, 2.36, 2.38, 2.44], "Al": [2.49, 2.51]}, "next_atom_beyond_those_A": 2.85, "Voronoi_volume_A3": 11.2, "from_the_nearest_Al_site_A": 1.9}, "host_atoms_well_off_their_sites": 3, "over_the_lowest_form_eV": {"r²SCAN": 1.1}}, {"form": "I", "antisites": ["Al on Ni", "Ni on Al"], "atoms_between_sites": ["Al"], "Al_atom_farthest_off_a_site": {"height_A": 2.99, "neighbours_A": {"Ni": [2.31, 2.62, 2.68, 2.8, 2.97, 3.06, 3.11], "Al": [2.54, 2.56, 2.56, 2.56, 2.6, 2.63, 2.71]}, "next_atom_beyond_those_A": 3.83, "Voronoi_volume_A3": 12.4, "from_the_nearest_Al_site_A": 2.34}, "host_atoms_well_off_their_sites": 3, "over_the_lowest_form_eV": {"r²SCAN": 1.47}}, {"form": "J", "antisites": ["Ni on Al"], "atoms_between_sites": ["Al", "Al", "Al"], "Al_atom_farthest_off_a_site": {"height_A": 0.22, "neighbours_A": {"Ni": [2.22, 2.35, 2.36, 2.36, 2.4, 2.41, 2.46], "Al": [2.51, 2.69]}, "next_atom_beyond_those_A": 3.0, "Voronoi_volume_A3": 11.1, "from_the_nearest_Al_site_A": 1.74}, "host_atoms_well_off_their_sites": 4, "over_the_lowest_form_eV": {"r²SCAN": 2.49}}], "main_hops": [{"hop": 1, "between_forms": ["A", "H"], "atoms_that_move_A": [["Ni", 2.35], ["Al", 1.87]], "Ni_at_the_top": {"height_A": 2.33, "neighbours_A": {"Al": [2.32, 2.34, 2.37, 2.48, 2.78], "Ni": [2.44, 2.61, 2.74, 2.89]}, "next_atom_beyond_those_A": 2.93, "Voronoi_volume_A3": 13.3}, "top_over_its_two_ends_eV": {"r²SCAN": [1.16, 0.06]}, "top_over_the_lowest_form_eV": {"r²SCAN": 1.16}}, {"hop": 2, "between_forms": ["A", "A"], "atoms_that_move_A": [["Al", 2.85]], "Al_at_the_top": {"height_A": 0.02, "neighbours_A": {"Ni": [2.16, 2.17, 2.18]}, "next_atom_beyond_those_A": 2.59, "Voronoi_volume_A3": 12.4}, "top_over_its_two_ends_eV": {"r²SCAN": [1.2, 1.2]}, "top_over_the_lowest_form_eV": {"r²SCAN": 1.2}}, {"hop": 3, "between_forms": ["H", "I"], "atoms_that_move_A": [["Al", 1.76], ["Al", 1.67]], "Al_at_the_top": {"height_A": 2.72, "neighbours_A": {"Ni": [2.28, 2.44, 2.53, 2.82], "Al": [2.53, 2.53, 2.63, 2.69, 2.7, 2.78]}, "next_atom_beyond_those_A": 3.08, "Voronoi_volume_A3": 13.1}, "top_over_its_two_ends_eV": {"r²SCAN": [0.53, 0.16]}, "top_over_the_lowest_form_eV": {"r²SCAN": 1.63}}, {"hop": 4, "between_forms": ["I", "J"], "atoms_that_move_A": [["Al", 1.72], ["Al", 1.59]], "Al_at_the_top": {"height_A": 2.09, "neighbours_A": {"Ni": [2.24, 2.41, 2.58, 2.67], "Al": [2.5, 2.57, 2.71, 2.76, 2.85]}, "next_atom_beyond_those_A": 2.95, "Voronoi_volume_A3": 13.8}, "top_over_its_two_ends_eV": {"r²SCAN": [1.12, 0.1]}, "top_over_the_lowest_form_eV": {"r²SCAN": 2.59}}, {"hop": 5, "between_forms": ["J", "A"], "atoms_that_move_A": [["Al", 2.63], ["Al", 2.59], ["Ni", 2.54], ["Al", 1.81], ["Al", 0.95]], "Al_at_the_top": {"height_A": 0.37, "neighbours_A": {"Ni": [2.35, 2.36, 2.4, 2.41, 2.54, 2.6, 2.86], "Al": [2.49, 2.62, 2.75, 2.97]}, "next_atom_beyond_those_A": 3.4, "Voronoi_volume_A3": 12.4}, "top_over_its_two_ends_eV": {"r²SCAN": [0.24, 2.73]}, "top_over_the_lowest_form_eV": {"r²SCAN": 2.73}}], "lowest_route_along_[001]": {"hops_in_a_repeat": 1, "repeat_A": {"[001]": 2.86, "[1-30]": 0.0}, "highest_hop": 2, "migration_barrier_eV": {"r²SCAN": 1.2, "PBEsol": 1.14, "RPBE": 1.04}}, "lowest_route_along_[1-30]": {"hops_in_a_repeat": 4, "repeat_A": {"[001]": 5.73, "[1-30]": 9.06}, "highest_hop": 5, "migration_barrier_eV": {"r²SCAN": 2.73, "PBEsol": 2.58, "RPBE": 2.32}}}], "result": {"in the perfect crystal": {"migration_barrier_eV": {"r²SCAN": 0.37, "PBEsol": 0.33, "RPBE": 0.29}}, "along [001]": {"migration_barrier_eV": {"r²SCAN": 1.2, "PBEsol": 1.14, "RPBE": 1.04}}, "along [1-30]": {"migration_barrier_eV": {"r²SCAN": 2.73, "PBEsol": 2.58, "RPBE": 2.32}}, "segregation_energy_eV_negative_if_bound": {"r²SCAN": -4.53, "PBEsol": -4.41, "RPBE": -4.06}, "easiest_top_over_the_lowest_state_in_the_perfect_crystal_eV": {"r²SCAN": -3.33, "PBEsol": -3.27, "RPBE": -3.02}, "easiest_direction_less_the_perfect_crystal_eV": {"r²SCAN": 0.82, "PBEsol": 0.81, "RPBE": 0.75}, "agreement": "The methods agree on the sign. In r²SCAN, PBEsol and RPBE the migration barrier is higher along the boundary. They span 0.07 eV, or 9% of the largest.", "with_the_segregation_energy_counted": {"about": "That difference plus the segregation energy is the change in the activation energy of the flux that this defect carries, while it's dilute and in equilibrium with the perfect crystal. A strongly bound one soon fills its sites, and then gains less. Another defect may carry more.", "easiest_direction_less_the_perfect_crystal_eV": {"r²SCAN": -3.71, "PBEsol": -3.6, "RPBE": -3.31}, "agreement": "The methods agree on the sign. In r²SCAN, PBEsol and RPBE that flux has a lower activation energy along the boundary. They span 0.40 eV, or 11% of the largest."}, "log10_rates": {"about": "The common logarithm of (kT/h) exp(−E/kT), per second, with that migration barrier as E. The prefactor is assumed, and entropies and correlation are left out, so it may be off by a few powers of ten. It's for a defect that is already there.", "at_100_C": {"easiest direction": {"r²SCAN": -3.3, "PBEsol": -2.5, "RPBE": -1.2, "spread": 2.1}, "perfect crystal": {"r²SCAN": 7.9, "PBEsol": 8.4, "RPBE": 9.0, "spread": 1.1}}, "at_400_C": {"easiest direction": {"r²SCAN": 4.2, "PBEsol": 4.6, "RPBE": 5.4, "spread": 1.2}, "perfect crystal": {"r²SCAN": 10.4, "PBEsol": 10.7, "RPBE": 11.0, "spread": 0.6}}}}, "structures": {"of": "the Al interstitial, at the boundary, relaxed in r²SCAN", "cell_A": [[8.5913, 0.0, 0.0], [0.0, 9.056, 0.0], [0.0, 0.0, 26.1439]], "boundary_at_z_A": 13.07, "symbols": "Ni Ni Ni Ni Ni Ni Ni Ni Ni Al Al Al Al Al Al Al Al Al Al Al Al Al Al Al Ni Ni Ni Ni Ni Ni Ni Ni Ni Ni Ni Ni Ni Ni Ni Ni Ni Ni Ni Ni Ni Ni Ni Ni Ni Ni Ni Ni Ni Ni Ni Ni Ni Ni Ni Ni Ni Ni Ni Ni Ni Ni Ni Ni Ni Ni Ni Ni Ni Ni Ni Ni Ni Ni Ni Ni Ni Ni Ni Ni Ni Ni Ni Ni Ni Ni Ni Ni Ni Ni Ni Ni Ni Ni Ni Al Al Al Al Al Al Al Al Al Al Al Al Al Al Al Al Al Al Al Al Al Al Al Al Al Al Al Al Al Al Al Al Al Al Al Al Al Al Al Al Al Al Al Al Al Al Al Al Al Al Al Al Al Al Al Al Al Al Al Al Al Al Al Al Al Al Al Al Al Al", "lowest_form_A": [[0.0, 1.01, 0.0], [0.0, 7.2, 1.18], [0.0, 7.2, 24.96], [2.86, 1.01, 0.0], [2.86, 7.2, 1.18], [2.86, 7.2, 24.96], [5.73, 1.01, 0.0], [5.73, 7.2, 1.18], [5.73, 7.2, 24.96], [1.43, 5.4, 0.0], [1.43, 2.71, 1.27], [1.43, 0.0, 1.85], [1.43, 0.0, 24.29], [1.43, 2.71, 24.87], [4.3, 5.4, 0.0], [4.3, 2.71, 1.27], [4.3, 0.0, 1.85], [4.3, 0.0, 24.29], [4.3, 2.71, 24.87], [7.16, 5.4, 0.0], [7.16, 2.71, 1.27], [7.16, 0.0, 1.85], [7.16, 0.0, 24.29], [7.16, 2.71, 24.87], [0.0, 4.57, 2.0], [0.0, 1.76, 2.95], [0.0, 8.17, 3.73], [0.0, 5.43, 4.7], [0.01, 2.68, 5.64], [-0.0, -0.02, 6.49], [0.0, 6.33, 7.36], [0.01, 3.59, 8.3], [-0.07, 0.89, 9.26], [-0.03, 7.21, 10.03], [-0.0, 4.47, 11.03], [-0.19, 1.9, 11.82], [0.01, 8.02, 13.07], [-0.18, 1.9, 14.33], [-0.0, 4.47, 15.11], [-0.02, 7.2, 16.12], [-0.07, 0.89, 16.89], [0.01, 3.59, 17.84], [0.0, 6.33, 18.79], [-0.0, -0.02, 19.65], [0.01, 2.68, 20.5], [0.0, 5.43, 21.44], [0.0, 8.17, 22.42], [0.0, 1.76, 23.19], [0.0, 4.57, 24.15], [2.86, 4.57, 2.0], [2.86, 1.76, 2.95], [2.86, 8.16, 3.73], [2.86, 5.43, 4.71], [2.86, 2.68, 5.64], [2.87, -0.02, 6.49], [2.86, 6.33, 7.36], [2.86, 3.59, 8.3], [2.94, 0.89, 9.26], [2.9, 7.21, 10.03], [2.88, 4.47, 11.03], [3.06, 1.9, 11.81], [2.86, 8.02, 13.07], [3.06, 1.9, 14.33], [2.88, 4.47, 15.11], [2.9, 7.2, 16.12], [2.94, 0.89, 16.89], [2.86, 3.59, 17.84], [2.87, 6.33, 18.79], [2.87, -0.02, 19.65], [2.86, 2.68, 20.5], [2.86, 5.43, 21.44], [2.86, 8.17, 22.42], [2.86, 1.76, 23.19], [2.86, 4.57, 24.15], [5.73, 4.57, 2.0], [5.73, 1.77, 2.96], [5.73, 8.16, 3.72], [5.73, 5.43, 4.7], [5.73, 2.69, 5.63], [5.73, -0.03, 6.48], [5.73, 6.33, 7.35], [5.73, 3.62, 8.26], [5.73, 0.85, 9.28], [5.73, 7.24, 10.07], [5.73, 4.48, 11.06], [5.73, 1.86, 11.86], [5.73, 8.04, 13.07], [5.73, 1.86, 14.29], [5.73, 4.48, 15.09], [5.73, 7.24, 16.08], [5.73, 0.85, 16.87], [5.73, 3.62, 17.88], [5.73, 6.32, 18.79], [5.73, -0.03, 19.66], [5.73, 2.69, 20.51], [5.73, 5.43, 21.44], [5.73, 8.16, 22.42], [5.73, 1.77, 23.19], [5.73, 4.57, 24.15], [1.43, 6.34, 2.9], [1.43, 3.62, 3.83], [1.43, 0.88, 4.71], [1.43, 7.25, 5.57], [1.43, 4.51, 6.5], [1.43, 1.76, 7.45], [1.44, 8.14, 8.27], [1.43, 5.39, 9.19], [1.44, 2.67, 10.15], [1.44, 8.95, 10.87], [1.44, 6.33, 11.78], [1.44, 3.65, 13.07], [1.44, 6.33, 14.37], [1.44, 8.95, 15.28], [1.44, 2.67, 15.99], [1.44, 5.39, 16.96], [1.44, 8.14, 17.87], [1.44, 1.76, 18.7], [1.43, 4.51, 19.64], [1.43, 7.25, 20.58], [1.43, 0.88, 21.43], [1.43, 3.62, 22.32], [1.43, 6.34, 23.24], [4.3, 6.34, 2.9], [4.29, 3.62, 3.83], [4.3, 0.88, 4.71], [4.3, 7.25, 5.56], [4.29, 4.51, 6.49], [4.31, 1.77, 7.42], [4.31, 8.14, 8.28], [4.31, 5.4, 9.18], [4.34, 2.73, 10.06], [4.32, 9.01, 11.16], [4.3, 6.33, 11.79], [4.32, 3.67, 13.07], [4.3, 6.33, 14.36], [4.32, 9.01, 14.98], [4.35, 2.73, 16.09], [4.31, 5.4, 16.97], [4.31, 8.13, 17.86], [4.31, 1.77, 18.73], [4.29, 4.51, 19.65], [4.3, 7.25, 20.58], [4.3, 0.88, 21.44], [4.29, 3.62, 22.32], [4.3, 6.34, 23.24], [7.16, 6.34, 2.9], [7.16, 3.62, 3.83], [7.16, 0.88, 4.71], [7.16, 7.25, 5.56], [7.17, 4.51, 6.49], [7.15, 1.77, 7.42], [7.15, 8.14, 8.28], [7.16, 5.4, 9.18], [7.12, 2.73, 10.06], [7.15, 9.01, 11.16], [7.16, 6.33, 11.79], [7.15, 3.67, 13.07], [7.17, 6.33, 14.36], [7.15, 9.01, 14.98], [7.12, 2.73, 16.09], [7.16, 5.4, 16.97], [7.16, 8.13, 17.86], [7.15, 1.77, 18.73], [7.17, 4.51, 19.65], [7.16, 7.25, 20.58], [7.16, 0.88, 21.44], [7.16, 3.62, 22.32], [7.16, 6.33, 23.24], [1.44, 9.98, 13.07]], "top_of_the_easiest_route_A": [[0.0, 1.01, 0.0], [0.0, 7.2, 1.18], [0.0, 7.2, 24.96], [2.86, 1.01, 0.0], [2.86, 7.2, 1.18], [2.86, 7.2, 24.96], [5.73, 1.01, 0.0], [5.73, 7.2, 1.18], [5.73, 7.2, 24.96], [1.43, 5.4, 0.0], [1.43, 2.71, 1.27], [1.43, 0.0, 1.85], [1.43, 0.0, 24.29], [1.43, 2.71, 24.87], [4.3, 5.4, 0.0], [4.3, 2.71, 1.27], [4.3, 0.0, 1.85], [4.3, 0.0, 24.29], [4.3, 2.71, 24.87], [7.16, 5.4, 0.0], [7.16, 2.71, 1.27], [7.16, 0.0, 1.85], [7.16, 0.0, 24.29], [7.16, 2.71, 24.87], [-0.0, 4.57, 2.0], [-0.0, 1.76, 2.95], [0.0, 8.15, 3.72], [0.0, 5.42, 4.7], [0.0, 2.66, 5.63], [0.02, -0.04, 6.47], [-0.01, 6.32, 7.34], [-0.02, 3.55, 8.29], [-0.02, 0.83, 9.26], [-0.07, 7.24, 9.99], [-0.06, 4.35, 11.06], [0.08, 1.76, 11.88], [0.19, 8.14, 13.1], [0.07, 1.82, 14.28], [-0.02, 4.46, 15.08], [-0.03, 7.27, 16.07], [-0.04, 0.89, 16.9], [-0.03, 3.62, 17.86], [-0.0, 6.34, 18.78], [0.0, -0.01, 19.66], [0.0, 2.7, 20.51], [0.0, 5.44, 21.45], [0.0, 8.17, 22.42], [0.0, 1.77, 23.19], [0.0, 4.57, 24.15], [2.86, 4.57, 1.99], [2.86, 1.76, 2.95], [2.86, 8.15, 3.72], [2.86, 5.41, 4.7], [2.86, 2.67, 5.63], [2.86, -0.04, 6.47], [2.86, 6.29, 7.36], [2.86, 3.58, 8.27], [2.87, 0.87, 9.26], [2.87, 7.12, 10.09], [2.87, 4.53, 10.99], [2.87, 2.14, 11.75], [2.87, 7.35, 12.8], [2.87, 2.13, 14.44], [2.87, 4.53, 15.18], [2.87, 7.2, 16.11], [2.87, 0.91, 16.9], [2.87, 3.61, 17.87], [2.87, 6.34, 18.8], [2.87, -0.01, 19.65], [2.87, 2.7, 20.51], [2.86, 5.44, 21.44], [2.86, 8.17, 22.42], [2.86, 1.77, 23.19], [2.86, 4.57, 24.15], [5.73, 4.57, 2.0], [5.73, 1.76, 2.95], [5.73, 8.15, 3.72], [5.73, 5.42, 4.7], [5.73, 2.66, 5.63], [5.71, -0.04, 6.47], [5.74, 6.32, 7.35], [5.76, 3.55, 8.29], [5.75, 0.83, 9.26], [5.8, 7.24, 9.99], [5.79, 4.35, 11.06], [5.65, 1.76, 11.88], [5.54, 8.14, 13.1], [5.66, 1.82, 14.28], [5.75, 4.46, 15.08], [5.77, 7.26, 16.07], [5.78, 0.89, 16.9], [5.76, 3.62, 17.86], [5.74, 6.34, 18.78], [5.73, -0.01, 19.66], [5.73, 2.7, 20.52], [5.73, 5.44, 21.45], [5.73, 8.17, 22.42], [5.73, 1.77, 23.19], [5.73, 4.57, 24.15], [1.43, 6.33, 2.9], [1.43, 3.61, 3.83], [1.44, 0.87, 4.7], [1.44, 7.23, 5.56], [1.42, 4.49, 6.49], [1.43, 1.74, 7.42], [1.45, 8.11, 8.29], [1.4, 5.37, 9.16], [1.39, 2.69, 10.05], [1.42, 8.94, 11.01], [1.23, 6.21, 11.71], [1.41, 3.66, 13.08], [1.4, 6.31, 14.36], [1.4, 9.03, 15.17], [1.38, 2.74, 16.11], [1.41, 5.42, 16.97], [1.43, 8.15, 17.86], [1.42, 1.79, 18.73], [1.43, 4.52, 19.65], [1.43, 7.26, 20.58], [1.43, 0.89, 21.43], [1.43, 3.62, 22.32], [1.43, 6.34, 23.24], [4.3, 6.33, 2.9], [4.3, 3.61, 3.83], [4.29, 0.87, 4.7], [4.29, 7.23, 5.56], [4.31, 4.49, 6.49], [4.3, 1.74, 7.42], [4.28, 8.11, 8.29], [4.33, 5.37, 9.16], [4.34, 2.7, 10.05], [4.32, 8.94, 11.01], [4.5, 6.21, 11.71], [4.32, 3.66, 13.08], [4.34, 6.32, 14.36], [4.34, 9.03, 15.18], [4.35, 2.74, 16.11], [4.32, 5.42, 16.97], [4.3, 8.15, 17.86], [4.31, 1.79, 18.73], [4.3, 4.52, 19.65], [4.3, 7.26, 20.58], [4.3, 0.89, 21.43], [4.3, 3.62, 22.32], [4.3, 6.34, 23.24], [7.16, 6.33, 2.9], [7.16, 3.61, 3.83], [7.16, 0.86, 4.7], [7.16, 7.24, 5.55], [7.16, 4.49, 6.49], [7.16, 1.74, 7.41], [7.16, 8.13, 8.23], [7.16, 5.35, 9.18], [7.16, 2.59, 10.14], [7.16, 9.0, 11.21], [7.16, 6.31, 11.77], [7.16, 3.56, 13.08], [7.16, 6.36, 14.32], [7.16, 9.05, 14.92], [7.16, 2.69, 15.99], [7.16, 5.42, 16.94], [7.16, 8.15, 17.86], [7.16, 1.79, 18.73], [7.16, 4.53, 19.66], [7.16, 7.26, 20.58], [7.16, 0.89, 21.44], [7.16, 3.62, 22.32], [7.16, 6.34, 23.25], [2.87, 9.48, 13.09]]}, "notes_on_the_results": {"doubts": ["For the Al interstitial, at the boundary: its route along [1-30] passes a form with an atom on another element's site, and such routes weren't sought systematically.", "For the Al interstitial, at the boundary: its highest hop along [1-30] moves 5 atoms at once, by 10.5 Å in all, in a cell only 8.6 Å wide, so its barrier may depend on that width.", "For the Al interstitial, in the perfect crystal: its lowest form has an atom on another element's site, and might come apart."]}, "run_times": ["search for forms and paths on the learned potential PET-MAD (169 atoms): 4,525 s on 16 vCPUs (AMD EPYC).", "r²SCAN relaxations of forms, paths and saddles in the DFT code, 39 runs (129 to 169 atoms): 80 to 1,428 s each on 8 vCPUs (AMD EPYC, Intel Xeon).", "search for forms and paths on the learned potential PET-MAD, 17 runs (129 to 169 atoms): 2 to 4,792 s each on 8 vCPUs (AMD EPYC, Intel Xeon).", "r²SCAN single point, with a search for lower electronic states, in the DFT code, 15 runs (169 atoms): 613 to 2,615 s each on 16 vCPUs (AMD EPYC, Intel Xeon, Intel Xeon 6975P-C).", "PBEsol stresses of the perfect crystal, for its lattice, in the DFT code (2 atoms): 5 s on 16 vCPUs (AMD EPYC).", "PBEsol single point, with a search for lower electronic states, in the DFT code, 3 runs (169 atoms): 20 s each on one H100.", "RPBE stresses of the perfect crystal, for its lattice, in the DFT code (2 atoms): 7 s on 16 vCPUs (AMD EPYC).", "RPBE single point, with a search for lower electronic states, in the DFT code, 4 runs (128 to 169 atoms): 18 to 21 s each on one H100.", "r²SCAN single point, with a search for lower electronic states, in the DFT code, 8 runs (128 to 168 atoms): 28 to 44 s each on one H200.", "PBEsol single point, with a search for lower electronic states, in the DFT code, 4 runs (128 to 168 atoms): 16 to 25 s each on one H200.", "RPBE single point, with a search for lower electronic states, in the DFT code, 3 runs (129 to 168 atoms): 18 to 22 s each on one H200."]}